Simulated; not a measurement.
{"series": "Adsorption of the chlorosilanes on Si(100)-(2×1), with one NH₂ and one H on each dimer, and every NH₂ on the same side of the row", "what_changes": "the number of Cl", "about": "These values are gathered from the members' own records, and the series may have further members that aren't given here. A pair of members is compared in the methods that have both. The methods disagree on it if two put it in opposite orders, each by more than any stated margin, and it's otherwise too close to tell if one is within that margin. Signs are counted likewise. A percentage is null where the mean size is within the margin. Agreement between methods doesn't show that they're right.", "quantities": [{"quantity": "adsorption energy, in eV", "methods_and_checks": ["Plane-wave PAW DFT, with one adsorbate in a periodic slab's cell. A learned potential proposed the poses, r²SCAN+rVV10 relaxed the best, and the other functionals took its lowest structure, which they relaxed again on metals and left as it was elsewhere, so another form may be lower in them. Each value is for the lowest structure found in which the adsorbate stays whole, counted from the clean slab and the free adsorbate, and is negative for binding. A member that reacted in every start, or in effect in its lowest structure, is missing. Reactions weren't searched for and no barrier was calculated, so a member with no remark on a lower product may be only metastable too. Members can also differ in their cell, as each one's coverage shows, and unlike surfaces in their slab's thickness and in how fully they're ended."], "members": [{"member": "SiH4", "note": "0.8 per nm²; no bond to the surface; its class is unchecked against measurements", "r²SCAN+rVV10": -0.2, "rev-vdW-DF2": -0.19, "RPBE-D3": -0.18, "HSE06-D3": -0.27, "ωB97M-V": -0.25}, {"member": "SiH2Cl2", "note": "0.8 per nm²; Si bonded to the surface's N at 2.11 Å; the search also met a lower product of a reaction, at -0.74 eV in r²SCAN+rVV10; its class is unchecked against measurements", "r²SCAN+rVV10": -0.48, "rev-vdW-DF2": -0.47, "RPBE-D3": -0.42, "HSE06-D3": -0.66, "ωB97M-V": -0.55}, {"member": "SiHCl3", "note": "0.8 per nm²; Si bonded to the surface's N at 2.06 Å, hydrogen-bonded; its class is unchecked against measurements; its own record has a doubt", "r²SCAN+rVV10": -0.46, "rev-vdW-DF2": -0.44, "RPBE-D3": -0.37, "HSE06-D3": -0.62, "ωB97M-V": -0.52}, {"member": "SiCl4", "note": "0.8 per nm²; Si bonded to the surface's N at 1.99 Å; its class is unchecked against measurements", "r²SCAN+rVV10": -0.41, "rev-vdW-DF2": -0.38, "RPBE-D3": -0.29, "HSE06-D3": -0.56, "ωB97M-V": -0.54}], "agreement": {"margin": 0.05, "all methods": {"on_each_member's_sign": {"agree": 4, "disagree": 0}, "on_each_pair's_order": {"agree": 3, "disagree": 0, "too_close_to_tell": 3}}, "rev-vdW-DF2 against r²SCAN+rVV10": {"on_each_member's_sign": {"agree": 4, "disagree": 0}, "on_each_pair's_order": {"agree": 4, "disagree": 0, "too_close_to_tell": 2}, "mean_difference": 0.0175, "mean_absolute_difference_as_percent_of_the_mean_size": 4.5, "mean_absolute_difference_in_changes_between_members_as_percent_of_their_mean_size": 7.9}, "RPBE-D3 against r²SCAN+rVV10": {"on_each_member's_sign": {"agree": 4, "disagree": 0}, "on_each_pair's_order": {"agree": 4, "disagree": 0, "too_close_to_tell": 2}, "mean_difference": 0.0725, "mean_absolute_difference_as_percent_of_the_mean_size": 18.7, "mean_absolute_difference_in_changes_between_members_as_percent_of_their_mean_size": 37.1}, "HSE06-D3 against r²SCAN+rVV10": {"on_each_member's_sign": {"agree": 4, "disagree": 0}, "on_each_pair's_order": {"agree": 4, "disagree": 0, "too_close_to_tell": 2}, "mean_difference": -0.14, "mean_absolute_difference_as_percent_of_the_mean_size": 36.1, "mean_absolute_difference_in_changes_between_members_as_percent_of_their_mean_size": 38.2}, "ωB97M-V against r²SCAN+rVV10": {"on_each_member's_sign": {"agree": 4, "disagree": 0}, "on_each_pair's_order": {"agree": 3, "disagree": 0, "too_close_to_tell": 3}, "mean_difference": -0.0775, "mean_absolute_difference_as_percent_of_the_mean_size": 20.0, "mean_absolute_difference_in_changes_between_members_as_percent_of_their_mean_size": 28.1}}}]}